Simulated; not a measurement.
{"series": "The ideal strength of zinc-blende GaSb in tension along [1 1 1], by pressure", "what_changes": "the hydrostatic pressure", "about": "These values are gathered from the members' own records, and the series may have further members that aren't given here. A pair of members is compared in the methods that have both. The methods disagree on it if two put it in opposite orders, each by more than any stated margin, and it's otherwise too close to tell if one is within that margin. Signs are counted likewise. A percentage is null where the mean size is within the margin. Agreement between methods doesn't show that they're right.", "quantities": [{"quantity": "the peak stress, in GPa", "methods_and_checks": [{"for": ["-2 GPa", "4 GPa", "8 GPa"], "about": "The ideal strength is the first peak of the true stress against the engineering strain, along a path that keeps the cell's periodicity and the symmetry that the load leaves. It is an upper bound for a crystal with no defects, and real ones usually fail far below it. Each functional followed its own path in VASP 6.6.1 (a patched build), but any value of HSE06's is an estimate from a single point. Values of this sort haven't been checked against measurements."}, {"for": ["0 GPa"], "about": "The ideal strength is the first peak of the true stress against the engineering strain, along a path that keeps the cell's periodicity and the symmetry that the load leaves. It is an upper bound for a crystal with no defects, and real ones usually fail far below it. Each functional followed its own path in VASP 6.6.1 (a patched build), but any value of HSE06's is an estimate from a single point. On the cases calculated so far, the main method missed its check against published measurements, most of them taken from abstracts or at second hand: the limit in tension should be at least the strength of the best whiskers, nanowires and sheets, and was 2.4 times that at the median of 31 axes. But it was over 10% below in 5, mostly fcc metals along [1 1 0], whose measurements are themselves doubtful. Over all, the order was right in 84% of the pairs whose measurements differ by over 30%."}], "members": [{"member": "-2 GPa", "r2SCAN": 7.56, "PBEsol": 7.48, "RPBE": 4.88, "HSE06": 7.54}, {"member": "0 GPa", "r2SCAN": 9.92, "PBEsol": 9.87, "RPBE": 7.19, "HSE06": 9.99}, {"member": "4 GPa", "note": "HSE06's estimate is rough, since on its coarser k-mesh the same estimate of r²SCAN's own stress is 5% off.", "r2SCAN": 14.6, "PBEsol": 13.6, "RPBE": 11.8, "HSE06": 14.9}, {"member": "8 GPa", "note": "HSE06's estimate is rough, since on its coarser k-mesh the same estimate of r²SCAN's own stress is 6% off.", "r2SCAN": 17.3, "PBEsol": 14.8, "RPBE": 13.9, "HSE06": 18.6}], "agreement": {"margin": 0.2, "all methods": {"on_each_member's_sign": {"agree": 4, "disagree": 0}, "on_each_pair's_order": {"agree": 6, "disagree": 0}}, "PBEsol against r2SCAN": {"on_each_member's_sign": {"agree": 4, "disagree": 0}, "on_each_pair's_order": {"agree": 6, "disagree": 0}, "mean_difference": -0.907, "mean_absolute_difference_as_percent_of_the_mean_size": 7.4, "mean_absolute_difference_in_changes_between_members_as_percent_of_their_mean_size": 24.4}, "RPBE against r2SCAN": {"on_each_member's_sign": {"agree": 4, "disagree": 0}, "on_each_pair's_order": {"agree": 6, "disagree": 0}, "mean_difference": -2.9, "mean_absolute_difference_as_percent_of_the_mean_size": 23.5, "mean_absolute_difference_in_changes_between_members_as_percent_of_their_mean_size": 6.6}, "HSE06 against r2SCAN": {"on_each_member's_sign": {"agree": 4, "disagree": 0}, "on_each_pair's_order": {"agree": 6, "disagree": 0}, "mean_difference": 0.413, "mean_absolute_difference_as_percent_of_the_mean_size": 3.4, "mean_absolute_difference_in_changes_between_members_as_percent_of_their_mean_size": 12.4}}}, {"quantity": "the strain at the peak, in per cent", "methods_and_checks": [{"for": ["-2 GPa", "4 GPa", "8 GPa"], "about": "The ideal strength is the first peak of the true stress against the engineering strain, along a path that keeps the cell's periodicity and the symmetry that the load leaves. It is an upper bound for a crystal with no defects, and real ones usually fail far below it. Each functional followed its own path in VASP 6.6.1 (a patched build), but any value of HSE06's is an estimate from a single point. Values of this sort haven't been checked against measurements."}, {"for": ["0 GPa"], "about": "The ideal strength is the first peak of the true stress against the engineering strain, along a path that keeps the cell's periodicity and the symmetry that the load leaves. It is an upper bound for a crystal with no defects, and real ones usually fail far below it. Each functional followed its own path in VASP 6.6.1 (a patched build), but any value of HSE06's is an estimate from a single point. On the cases calculated so far, the main method missed its check against published measurements, most of them taken from abstracts or at second hand: the limit in tension should be at least the strength of the best whiskers, nanowires and sheets, and was 2.4 times that at the median of 31 axes. But it was over 10% below in 5, mostly fcc metals along [1 1 0], whose measurements are themselves doubtful. Over all, the order was right in 84% of the pairs whose measurements differ by over 30%."}], "members": [{"member": "-2 GPa", "r2SCAN": 13.8, "PBEsol": 15.0, "RPBE": 11.9}, {"member": "0 GPa", "r2SCAN": 16.0, "PBEsol": 17.5, "RPBE": 15.0}, {"member": "4 GPa", "note": "HSE06's estimate is rough, since on its coarser k-mesh the same estimate of r²SCAN's own stress is 5% off.", "r2SCAN": 20.0, "PBEsol": 20.0, "RPBE": 22.5}, {"member": "8 GPa", "note": "HSE06's estimate is rough, since on its coarser k-mesh the same estimate of r²SCAN's own stress is 6% off.", "r2SCAN": 20.0, "PBEsol": 17.5, "RPBE": 20.0}], "agreement": {"margin": 2.0, "all methods": {"on_each_member's_sign": {"agree": 4, "disagree": 0}, "on_each_pair's_order": {"agree": 4, "disagree": 0, "too_close_to_tell": 2}}, "PBEsol against r2SCAN": {"on_each_member's_sign": {"agree": 4, "disagree": 0}, "on_each_pair's_order": {"agree": 4, "disagree": 0, "too_close_to_tell": 2}, "mean_difference": 0.05, "mean_absolute_difference_as_percent_of_the_mean_size": 7.4, "mean_absolute_difference_in_changes_between_members_as_percent_of_their_mean_size": 58.4}, "RPBE against r2SCAN": {"on_each_member's_sign": {"agree": 4, "disagree": 0}, "on_each_pair's_order": {"agree": 5, "disagree": 0, "too_close_to_tell": 1}, "mean_difference": -0.1, "mean_absolute_difference_as_percent_of_the_mean_size": 7.7, "mean_absolute_difference_in_changes_between_members_as_percent_of_their_mean_size": 62.8}}}]}